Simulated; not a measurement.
{"formula": "NbRu6Al5", "space_group": "Cmmm", "property": "plasma frequency and Fermi velocity", "method": {"name": "r²SCAN", "program": "The DFT code and BoltzTraP2 26.3.1", "known_error": "In our tests on 28 metals, its plasma frequencies missed the measured ones by 13% in the median and were mostly too high, most of all in the magnets Fe and FeSn, at 1.7 and 2.6 times the measured."}, "notes": ["BoltzTraP2 interpolated the bands from 4048 irreducible k-points. The sums over the Fermi surface are at 300 K, without spin–orbit coupling. The plasma frequency is Drude's, unscreened. All electrons are taken to have one mean free path λ, which isn't calculated. Correlations that make electrons heavier are left out."], "values": {"plasma_frequency_eV": 4.52, "rms_fermi_velocity_1e5_m_per_s": 3.95, "resistivity_times_mean_free_path_1e-16_ohm_m2": 11.0, "lowest_plasma_frequency_eV": 4.18, "highest_plasma_frequency_eV": 4.82, "resistivity_times_mean_free_path_along_best_axis_1e-16_ohm_m2": 10.4, "resistivity_times_mean_free_path_along_worst_axis_1e-16_ohm_m2": 12.3}, "structure": {"cell": {"a": 4.268, "b": 12.743, "c": 6.047}, "sites": [["Nb", "2a", 0, 0, 0], ["Ru", "4l", 0, 0.5, 0.2563], ["Ru", "8n", 0, 0.169, 0.2526], ["Al", "2d", 0, 0, 0.5], ["Al", "4i", 0, 0.3334, 0], ["Al", "4j", 0, 0.3344, 0.5]], "relaxed_in": "r²SCAN", "starting_structure": "a guess, made by putting other elements into a known structure and scaling its cell"}, "ground_state": {"method": "r²SCAN", "program": "dft", "energy_above_hull_meV_per_atom": 0, "magnetic_order": "none"}, "notes_on_the_results": {"notes": ["The plasma frequency is 4.82 eV along a, 4.54 along c and 4.18 along b, with a root mean square of 4.52. On their own k-mesh, these sums have 0.69 states per eV and atom at the Fermi level.", "The resistivity times λ is 10.4 × 10⁻¹⁶ Ω m² along a, 10.5 along c and 12.3 along b, with a harmonic mean of 11.0."]}, "run_times": {"this_property": ["r²SCAN single point with band energies, 13 runs (12 atoms, 270 k-points): from 6 s (bands at 88 k-points) to 31 s (bands at 1,012 k-points) on 16 vCPUs, summing to 3.2 min.", "BoltzTraP2, band interpolation and Boltzmann transport, 4 runs (12 atoms, 7 bands): from 5 s (88 irreducible k-points) to 15 s (1,463 irreducible k-points) on 4 vCPUs (Intel Xeon), summing to 36 s.", "BoltzTraP2, band interpolation and Boltzmann transport (12 atoms, 7 bands, 4,048 irreducible k-points): 60 s on 32 vCPUs (Intel Xeon).", "Together these used 86 vCPU-minutes."]}}